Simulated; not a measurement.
{"material": "P6₃mc ZnO(10-10) on P6₃/mmc MoTe₂(0001)", "family": "junctions of semiconductors and insulators", "design": {"substrate": "MoTe2", "film": "ZnO", "fit": 1}, "method": "One abrupt interface between two stoichiometric slabs in vacuum, at 0 K, with the film strained to the substrate. Indices are on the axes of each space group's standard setting. Each crystal was relaxed beforehand in r²SCAN+rVV10 in VASP. The learned potential PET-MAD ranked its faces and endings, and with D3 chose the arrangement, and but for magnetic metals and some other magnets set the film's thinning and inner displacements and each slab's far face, which DFT holds as they are. r²SCAN+rVV10 in our DFT code (PAW, 480 eV, dipole correction) relaxed up to 6 Å on each side of the interface, and the same atoms of each slab alone, for up to three pairs of endings. The values are those of the pair with the highest work of separation less the cost of its two cuts, which is the potential's less what the bare slabs gain in DFT. Band edges are those of the unstrained bulk crystals in HSE06, plus any spin–orbit shift from r²SCAN in VASP, lined up by the atoms' potentials in each slab's middle, and followed to the interface along any field there.", "check_against_measurements": {"summary": "The valence offsets were compared with published measurements on 103 pairs, whatever face was measured, and the conduction offsets on 40, many of them derived from measured gaps. They were 0.91 and 0.93 eV off (root mean square). Half of the valence offsets were within 0.38 eV, but 19 missed by over 1 eV, and the worst by 3.9 eV. Sorted afterwards, those with a face that is said to be made neutral by a partly filled plane, or with a warning of a field, did no better than predicting no change, and those with a gap of over 6 eV were about 1.2 eV off. The work and the dipole are unchecked. About a fifth of the library was added after this comparison: most of its magnets, ordered alloys and semimetals, every crystal of over 24 atoms, and those with Pr, Nd or a noble gas.", "properties": {"valence offset": {"bar": "missed, with a mean error in a change of 0.92 eV, against a bar of 0.35 and 1.76 for predicting no change", "least_change_taken_as_resolved": "0.95 eV"}, "conduction offset": {"bar": "missed, with a mean error in a change of 0.70 eV, against a bar of 0.35 and 1.42 for predicting no change", "least_change_taken_as_resolved": "0.95 eV"}}}, "warnings": ["Nothing tests how far the two crystals would react in time, or whether this interface could be grown. Other faces, endings or oxygen contents can give very different values."], "substrate": {"formula": "MoTe2", "space_group": "P6_3/mmc", "lattice_lengths_A": [3.546, 3.546, 14.239], "face": "(0001)", "cells_in_the_ending": 1, "outer_planes_before_relaxing": "Te, Mo at 1.8 Å", "on_the_relaxed_bare_face": "each element's outermost atom lies at a depth of 0.0 Å for Te and 1.8 Å for Mo", "hse06_gap_eV": 1.21, "r2scan_rvv10_gap_without_spin_orbit_coupling_eV": 0.9, "spin_orbit_coupling_included": true, "bare_ionisation_energy_eV": 5.14, "bare_electron_affinity_eV": 3.93}, "film": {"formula": "ZnO", "space_group": "P6_3mc", "lattice_lengths_A": [3.232, 3.232, 5.202], "face": "(10-10)", "cells_in_the_ending": 1, "outer_planes_before_relaxing": "ZnO, ZnO at 0.9 Å, ZnO at 2.8 Å", "on_the_relaxed_bare_face": "each element's outermost atom lies at a depth of 0.0 Å for O and 0.4 Å for Zn", "note": "The lattice lengths are the unstrained crystal's, and the bare levels the strained film's.", "hse06_gap_eV": 2.52, "r2scan_rvv10_gap_without_spin_orbit_coupling_eV": 1.19, "spin_orbit_coupling_included": true, "bare_ionisation_energy_eV": 7.25, "bare_electron_affinity_eV": 4.73}, "fit": "2 cells of ZnO(10-10) on 3 of MoTe₂(0001), with [1-213] along [1-100], in 32.7 Å² and 100 atoms; the film is strained by +2.2% and −5.0% in the plane and +1.7% along its normal", "values": {"valence_offset_eV": -1.6, "conduction_offset_eV": -0.28, "work_of_separation_J_per_m2": 0.54, "shortest_distance_across_A": 3.02, "interface_dipole_eV": 0.51, "alignment": "staggered (type II), with the lower conduction edge in ZnO and the higher valence edge in MoTe₂"}, "standard_errors": {}, "definitions": {"valence_offset_eV": "The film's valence edge less the substrate's.", "conduction_offset_eV": "The film's conduction edge less the substrate's.", "work_of_separation_J_per_m2": "The energy to part the interface into two relaxed slabs, with the film still strained.", "shortest_distance_across_A": "The shortest distance between an atom of the substrate and one of the film.", "interface_dipole_eV": "How far joining raises the film's levels against the substrate's, from where a common vacuum level puts them."}, "search": ["the learned potential PET-MAD, with D3's dispersion, relaxed 32 placings, and has a work of separation of 0.60 J/m² for this one", "MoTe₂ ends, before relaxing and in one cell of its face, in Te, Mo at 1.8 Å", "ZnO ends, before relaxing and in one cell of its face, in ZnO, ZnO at 0.9 Å, ZnO at 2.8 Å"], "other_endings": [], "bonding": "shortest distance across 3.02 Å (O–Te, the film's atom first); contacts within 1.17 times their covalent radii and 0.7 Å of both atoms' shortest: none", "structure": {"cell_A": [[0.0, 6.142, 0.0], [-5.319, -3.071, 0.0], [0.0, 0.0, 64.0]], "symbols": "Te Mo Te Te Mo Te Te Mo Te Te Mo Te Te Mo Te Te Mo Te Te Mo Te Te Mo Te Te Mo Te Te Mo Te Te Mo Te Te Mo Te Zn O Zn O Zn O Zn O Zn O Zn O Zn O Zn O Zn O Zn O Zn O Zn O Zn O Zn O Zn O Zn O Zn O Zn O Zn O Zn O Zn O Zn O Zn O Zn O Zn O Zn O Zn O Zn O Zn O Zn O Zn O Zn O", "substrate_atoms": 36, "positions_from_the_learned_potential_A": [[-1.78, 1.02, 7.75], [-3.55, 2.05, 9.54], [-1.78, 1.02, 11.34], [-3.55, 2.05, 14.81], [-1.77, 1.02, 16.61], [-3.55, 2.05, 18.4], [-1.77, 1.02, 21.93], [-3.55, 2.05, 23.73], [-1.77, 1.02, 25.52], [-3.69, 2.17, 29.04], [-1.93, 1.15, 30.83], [-3.69, 2.17, 32.64], [-3.55, -2.05, 7.75], [-0.01, 2.05, 9.54], [-3.55, -2.05, 11.34], [0.0, 2.05, 14.81], [-3.55, -2.05, 16.61], [0.0, 2.05, 18.4], [-3.55, -2.05, 21.93], [0.0, 2.05, 23.73], [-3.55, -2.05, 25.52], [-0.14, 2.17, 29.05], [-3.69, -1.93, 30.84], [-0.16, 2.18, 32.61], [-0.0, 4.09, 7.75], [-1.78, -1.02, 9.54], [-0.01, 4.09, 11.34], [-1.77, 5.12, 14.81], [0.0, 4.09, 16.61], [-1.77, 5.12, 18.4], [0.0, 4.09, 21.93], [-1.77, 5.12, 23.73], [0.0, 4.09, 25.52], [-1.92, -0.9, 29.04], [-0.14, 4.22, 30.83], [-1.92, -0.89, 32.63], [-2.14, 2.35, 55.88], [-0.38, 5.41, 56.25], [-4.7, 0.99, 55.35], [-0.36, 2.37, 55.2], [-0.71, 1.75, 53.33], [-4.35, 1.6, 53.42], [-0.7, 4.85, 52.42], [-1.68, 3.14, 52.37], [-2.03, 2.53, 50.55], [-0.36, 5.43, 50.56], [-4.69, 0.99, 49.55], [-0.36, 2.36, 49.54], [-0.7, 1.76, 47.7], [-4.35, 1.59, 47.71], [-0.7, 4.83, 46.7], [-1.69, 3.13, 46.69], [-2.03, 2.53, 44.85], [-0.36, 5.43, 44.86], [-4.69, 0.99, 43.85], [-0.36, 2.36, 43.84], [-0.7, 1.76, 42.01], [-4.35, 1.59, 42.02], [-0.7, 4.83, 41.01], [-1.69, 3.13, 40.99], [-2.02, 2.53, 39.16], [-0.35, 5.43, 39.17], [-2.04, -0.57, 38.22], [-3.01, 3.88, 38.14], [-0.69, 1.73, 36.26], [-4.37, 1.57, 36.33], [-0.81, 4.66, 35.56], [-1.7, 3.05, 35.31], [-4.8, -2.25, 55.88], [-3.04, 0.81, 56.25], [-2.04, -0.54, 55.35], [-3.02, 3.9, 55.2], [-3.37, 3.29, 53.33], [-1.69, 0.06, 53.42], [-3.35, 0.25, 52.42], [-4.34, -1.46, 52.37], [-4.69, -2.08, 50.55], [-3.02, 0.82, 50.56], [-2.03, -0.54, 49.55], [-3.02, 3.89, 49.54], [-3.36, 3.3, 47.7], [-1.69, 0.06, 47.71], [-3.36, 0.23, 46.7], [-4.35, -1.48, 46.69], [-4.69, -2.08, 44.85], [-3.02, 0.82, 44.86], [-2.03, -0.54, 43.85], [-3.02, 3.89, 43.84], [-3.36, 3.3, 42.01], [-1.69, 0.06, 42.02], [-3.36, 0.23, 41.01], [-4.35, -1.48, 40.99], [-4.68, -2.08, 39.16], [-3.01, 0.82, 39.17], [-4.71, 0.97, 38.21], [-0.35, 2.34, 38.14], [-3.35, 3.25, 36.26], [-1.68, 0.04, 36.35], [-3.45, 0.05, 35.62], [-4.34, -1.54, 35.33]], "relaxed_positions_A": [[-1.78, 1.02, 7.75], [-3.55, 2.05, 9.54], [-1.78, 1.02, 11.34], [-3.55, 2.05, 14.81], [-1.77, 1.02, 16.61], [-3.55, 2.05, 18.4], [-1.77, 1.02, 21.93], [-3.55, 2.05, 23.73], [-1.77, 1.02, 25.52], [-3.67, 2.15, 29.04], [-1.9, 1.13, 30.84], [-3.67, 2.13, 32.65], [-3.55, -2.05, 7.75], [-0.01, 2.05, 9.54], [-3.55, -2.05, 11.34], [0.0, 2.05, 14.81], [-3.55, -2.05, 16.61], [0.0, 2.05, 18.4], [-3.55, -2.05, 21.93], [0.0, 2.05, 23.73], [-3.55, -2.05, 25.52], [-0.12, 2.14, 29.05], [-3.68, -1.96, 30.85], [-0.13, 2.14, 32.62], [-0.0, 4.09, 7.75], [-1.78, -1.02, 9.54], [-0.01, 4.09, 11.34], [-1.77, 5.12, 14.81], [0.0, 4.09, 16.61], [-1.77, 5.12, 18.4], [0.0, 4.09, 21.93], [-1.77, 5.12, 23.73], [0.0, 4.09, 25.52], [-1.9, -0.93, 29.06], [-0.12, 4.19, 30.83], [-1.89, -0.91, 32.62], [-2.13, 2.32, 55.87], [-0.37, 5.39, 56.24], [-4.69, 0.96, 55.34], [-0.35, 2.34, 55.19], [-0.7, 1.72, 53.32], [-4.34, 1.57, 53.42], [-0.68, 4.82, 52.41], [-1.67, 3.12, 52.36], [-2.02, 2.5, 50.54], [-0.35, 5.4, 50.55], [-4.68, 0.97, 49.54], [-0.35, 2.33, 49.53], [-0.69, 1.73, 47.69], [-4.34, 1.56, 47.7], [-0.69, 4.8, 46.69], [-1.68, 3.1, 46.68], [-2.02, 2.5, 44.84], [-0.35, 5.4, 44.86], [-4.68, 0.97, 43.84], [-0.35, 2.33, 43.83], [-0.69, 1.73, 42.0], [-4.34, 1.56, 42.01], [-0.69, 4.8, 41.0], [-1.68, 3.1, 40.98], [-2.02, 2.5, 39.14], [-0.35, 5.41, 39.17], [-2.04, -0.59, 38.2], [-3.0, 3.86, 38.14], [-0.67, 1.73, 36.25], [-4.37, 1.57, 36.32], [-0.81, 4.67, 35.53], [-1.68, 3.05, 35.3], [-4.79, -2.28, 55.87], [-3.03, 0.78, 56.24], [-2.03, -0.57, 55.34], [-3.01, 3.88, 55.19], [-3.36, 3.26, 53.32], [-1.68, 0.03, 53.42], [-3.34, 0.22, 52.41], [-4.33, -1.49, 52.36], [-4.68, -2.11, 50.54], [-3.01, 0.8, 50.55], [-2.02, -0.57, 49.54], [-3.01, 3.87, 49.53], [-3.35, 3.27, 47.69], [-1.68, 0.03, 47.7], [-3.35, 0.2, 46.69], [-4.34, -1.51, 46.68], [-4.68, -2.11, 44.84], [-3.01, 0.8, 44.86], [-2.02, -0.57, 43.84], [-3.01, 3.87, 43.83], [-3.35, 3.27, 42.0], [-1.68, 0.03, 42.01], [-3.35, 0.2, 41.0], [-4.34, -1.51, 40.98], [-4.67, -2.1, 39.14], [-3.01, 0.8, 39.16], [-4.7, 0.96, 38.2], [-0.35, 2.33, 38.14], [-3.33, 3.24, 36.25], [-1.68, 0.04, 36.34], [-3.44, 0.08, 35.57], [-4.31, -1.53, 35.34]], "largest_force_eV_per_A": 0.033}, "run_times": ["structure search with the learned potential PET-MAD and D3 (100 atoms): 125 s on 16 vCPUs (AMD EPYC).", "r²SCAN+rVV10 potentials and edges of a bulk crystal in our DFT code, 2 runs (4 to 6 atoms): 4 s each on 16 vCPUs (AMD EPYC).", "HSE06 band edges of a bulk crystal in our DFT code, 2 runs (4 to 6 atoms): 13 to 31 s each on 16 vCPUs (Intel Xeon).", "r²SCAN+rVV10 relaxation of a slab in our DFT code, 3 runs (36 to 100 atoms): 24 to 368 s each on 16 vCPUs (AMD EPYC, Intel Xeon).", "r²SCAN+rVV10 single point of a slab in our DFT code, 3 runs (36 to 100 atoms): 18 to 174 s each on 16 vCPUs (AMD EPYC)."]}